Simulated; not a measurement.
{"subject": "a clean grain boundary", "material": "Ge (diamond)", "boundary": "Σ21 (4-21)[11-2] symmetric tilt boundary", "method": "Plane-wave PAW DFT in our DFT code, at 0 K, without vibrations or spin–orbit coupling. The cell is a periodic bicrystal of 100 atoms, with two equivalent boundaries about 16 Å apart. r²SCAN relaxed its atoms (to 0.01 eV/Å, from a shaken start in place of the program's test for saddles) and its third vector, with the other two held at r²SCAN's bulk lattice. The boundary's energy is the bicrystal's excess over the perfect crystal, on the same k-points in the plane. The work of separation is the energy to part one boundary into two faces in the same repeat, so it has no plastic work and no larger reconstruction. The faces are as the cut leaves them, and may keep part of the boundary. r²SCAN relaxed the faces on a coarser mesh, and their energy is on the bicrystal's. The values in HSE06 and PBEsol are single points on r²SCAN's structures, scaled evenly to each method's own bulk volume. The bicrystal's mesh has 6 k-points (4 in HSE06), a Gaussian smearing of 0.01 eV is extrapolated to none, and the smooth cutoff's middle is 450 eV in r²SCAN, 300 eV in HSE06 and 450 eV in PBEsol. The search for lower electronic states was on for these energies.", "search": "Potentials only proposed the structures. 1,851 trials, many with annealing, varied the grains' slide and the boundary's number of atoms, in repeats of up to 2 coincidence cells. Most ran on Tersoff's and Kumagai's potentials for silicon, scaled to this lattice, and the learned potential PET-MAD ranked the best. The first two searches, which were independent, ended on the same energy. r²SCAN relaxed 4 candidates, and this is the lowest that ended soundly, or the simplest within 0.003 J/m² plus 0.7% of it. The cut is the weakest that the potential found among 70 flat and wavy ones, with the two weakest compared in r²SCAN.", "lab_check": "Our energies of semiconductors' boundaries have no lab check, as we found no usable measurement in Si or Ge.", "our_tests": "These are of samples from all our crystals. Of 62 boundaries searched again, about three times as long and from other seeds, 4 fell by 3 to 5% in energy and no other by over 1%. In 30, grains 1.7 times as thick changed the energy by 1.3% on average (at most 6.5%), and the excess volume by 0.03 Å (10% of its mean). Relaxing 13 again, with no symmetry and the program's own tolerances and test for saddles, left 12 within 0.5%, while one grain of the other transformed. On six, VASP's r²SCAN was within 3% of our DFT code's in the work of separation, and in the energy within 4%, or 0.003 J/m² for a twin of 0.02.", "doubts": ["Its work of separation is an upper bound, as a larger repeat or a further search may find a weaker cut."], "geometry": {"relation": "The upper grain is the lower one turned by 180° about the boundary's normal.", "disorientation_deg": 44.4, "lower_grain's_directions": {"x": "[11-2]", "y": "[132]"}, "r²SCAN_lattice_constants_A": [5.677, 5.677, 5.677], "in_series": ["symmetric tilt about [11-2], at 44.4° (the tilt angle, which is 0° on (1-10))"]}, "boundary_energy_J_m2": {"r²SCAN": 0.66, "HSE06": 0.643, "PBEsol": 0.567}, "work_of_separation_J_m2": {"r²SCAN": 1.7, "HSE06": 1.66, "PBEsol": 1.58}, "agreement": "The methods agree on the sign of the boundary's energy, and span 14% of r²SCAN's value. The methods agree on the sign of the work of separation, and span 7% of r²SCAN's value.", "r²SCAN_plain_faces": {"about": "r²SCAN relaxed the perfect crystal's slab, 14 Å thick or more and in its smallest repeat, at the flat cut on this plane that the potential found weakest. Where the grains' planes differ, it's the mean of their two slabs. The work to those faces is the work of that cleaving less the boundary's energy.", "work_of_cleaving_the_perfect_crystal_J_m2": 2.34, "work_of_separation_to_those_faces_J_m2": 1.68}, "r²SCAN_form": {"about": "A bond joins atoms within 3.07 Å. An atom is disturbed if its nearest shells, of twelve or more atoms, lie, as a root mean square, over a tenth of the shortest bond from their places in either grain. A hole's radius is the distance from its middle to the nearest nucleus. Counts are for one boundary.", "excess_volume_A3_per_A2": 0.24, "repeat_in_coincidence_cells": 1, "repeat's_area_A2": 73.8, "the_boundary's_plane_is": "no mirror or glide plane", "disturbed_atoms_per_nm2": 33.9, "net_bonds_missing_per_nm2": 0.0, "bonds_cut_in_separation_per_nm2": 8.1, "shortest_distances_A": {"bicrystal": {"Ge–Ge": 2.37}, "bulk": {"Ge–Ge": 2.46}}, "roomiest_hole's_radius_A": {"bicrystal": 2.89, "bulk": 2.46}}, "r²SCAN_sites": {"about": "The 12 most disturbed of the boundary's unlike sites, and then the bulk's.", "columns": ["element", "height_over_the_boundary_A", "in_each_repeat", "bonds", "shortest_bond_A", "mean_bond_A", "voronoi_volume_A3", "bader_charge_e"], "rows": [["Ge", -0.86, 1, 4, 2.48, 2.49, 24.4, 0.0], ["Ge", -0.86, 1, 4, 2.37, 2.43, 22.5, -0.03], ["Ge", 1.14, 1, 4, 2.4, 2.47, 24.3, -0.01], ["Ge", 0.51, 1, 4, 2.46, 2.51, 24.7, 0.01], ["Ge", 0.53, 1, 4, 2.43, 2.48, 24.1, -0.01], ["Ge", 1.55, 1, 4, 2.39, 2.43, 22.4, -0.05], ["Ge", 1.32, 1, 4, 2.48, 2.5, 25.8, 0.02], ["Ge", -0.86, 1, 4, 2.41, 2.43, 22.9, -0.06], ["Ge", -0.99, 1, 4, 2.48, 2.53, 26.2, 0.0], ["Ge", 1.6, 1, 4, 2.48, 2.52, 26.7, 0.02], ["Ge", -1.46, 1, 4, 2.45, 2.47, 23.4, 0.01], ["Ge", -2.18, 1, 4, 2.39, 2.44, 22.3, 0.02], ["Ge", "bulk", null, 4, 2.46, 2.46, 22.9, 0.0]]}, "band_edges_eV": {"about": "The bicrystal's levels are of its sampled k-points alone, which can miss their extremes by tenths of an eV, and a level within about 0.05 eV of an edge can't be told from it. The grains' edges are the perfect crystal's, aligned by the potentials at the atoms in their middles, and where the grains differ, the edge nearer to midgap is taken, and their offset alone narrows the cell's gap. A level beyond its edge, or a gap wider than the crystal's, comes from that sampling or the thin grains, and means only that no level was found in the gap there.", "r²SCAN": {"gap": 0.34, "the_perfect_crystal's_gap": 0.35, "highest_filled_level_over_the_valence_edge": -0.14, "lowest_empty_level_over_the_conduction_edge": -0.15}, "HSE06": {"gap": 0.64, "the_perfect_crystal's_gap": 0.71, "highest_filled_level_over_the_valence_edge": -0.14, "lowest_empty_level_over_the_conduction_edge": -0.21}}, "r²SCAN_other_forms": [{"repeat_in_coincidence_cells": 1, "boundary_energy_J_m2": 0.686, "excess_volume_A3_per_A2": 0.12}, {"repeat_in_coincidence_cells": 2, "boundary_energy_J_m2": 0.688, "excess_volume_A3_per_A2": 0.1}], "r²SCAN_structure": {"about": "The relaxed bicrystal, in Cartesian Å. One boundary lies at z = 15.72, and the other at about 0.", "cell": [[6.952, 0.0, 0.0], [0.0, 10.62, 0.0], [0.0, 0.0, 31.44]], "atoms": ["Ge 5.39 9.19 0.51", "Ge 0.64 10.29 0.53", "Ge 6.11 6.78 1.14", "Ge 0.57 2.04 1.32", "Ge 1.60 6.87 1.55", "Ge 2.86 2.95 1.60", "Ge 1.82 9.12 2.31", "Ge 4.12 9.83 2.52", "Ge 2.76 5.15 2.79", "Ge 5.01 6.07 3.17", "Ge 4.06 1.53 3.26", "Ge 6.36 2.25 3.57", "Ge 5.14 8.33 4.14", "Ge 0.52 9.10 4.37", "Ge 6.31 4.51 4.57", "Ge 1.66 5.24 4.96", "Ge 0.52 0.76 5.23", "Ge 2.86 1.49 5.48", "Ge 1.70 7.56 5.84", "Ge 3.98 8.33 6.25", "Ge 2.83 3.72 6.49", "Ge 5.14 4.50 6.78", "Ge 4.00 10.61 7.12", "Ge 6.32 0.75 7.43", "Ge 5.16 6.79 7.73", "Ge 0.52 7.57 7.96", "Ge 6.30 3.01 8.37", "Ge 1.68 3.73 8.65", "Ge 0.53 9.81 8.98", "Ge 2.85 10.58 9.31", "Ge 1.69 6.06 9.44", "Ge 3.97 6.81 9.90", "Ge 2.83 2.23 10.22", "Ge 5.14 3.00 10.56", "Ge 3.99 9.07 10.93", "Ge 6.34 9.77 11.18", "Ge 5.13 5.32 11.44", "Ge 0.51 6.10 11.54", "Ge 6.30 1.42 12.07", "Ge 1.66 2.20 12.36", "Ge 0.60 8.25 12.75", "Ge 1.64 4.54 12.98", "Ge 2.87 9.10 13.21", "Ge 3.83 5.31 13.54", "Ge 2.79 0.84 14.08", "Ge 5.18 1.39 14.26", "Ge 4.04 7.47 14.73", "Ge 6.54 7.42 14.86", "Ge 0.27 5.03 14.86", "Ge 5.13 3.77 14.86", "Ge 1.56 1.43 16.23", "Ge 6.31 0.33 16.25", "Ge 0.84 3.84 16.86", "Ge 6.38 8.58 17.04", "Ge 5.35 3.75 17.27", "Ge 4.09 7.67 17.32", "Ge 5.13 1.50 18.03", "Ge 2.83 0.79 18.24", "Ge 4.19 5.47 18.51", "Ge 1.94 4.55 18.89", "Ge 2.89 9.10 18.98", "Ge 0.59 8.37 19.29", "Ge 1.81 2.29 19.86", "Ge 6.43 1.52 20.09", "Ge 0.65 6.11 20.29", "Ge 5.29 5.38 20.68", "Ge 6.43 9.86 20.95", "Ge 4.09 9.13 21.20", "Ge 5.25 3.06 21.55", "Ge 2.97 2.29 21.97", "Ge 4.12 6.90 22.21", "Ge 1.81 6.12 22.50", "Ge 2.95 0.01 22.84", "Ge 0.63 9.87 23.15", "Ge 1.80 3.83 23.45", "Ge 6.44 3.05 23.68", "Ge 0.66 7.61 24.09", "Ge 5.28 6.89 24.37", "Ge 6.42 0.81 24.70", "Ge 4.10 0.04 25.03", "Ge 5.26 4.56 25.16", "Ge 2.98 3.81 25.62", "Ge 4.12 8.39 25.94", "Ge 1.81 7.62 26.28", "Ge 2.96 1.55 26.65", "Ge 0.61 0.85 26.90", "Ge 1.82 5.30 27.16", "Ge 6.44 4.52 27.26", "Ge 0.65 9.20 27.79", "Ge 5.29 8.42 28.08", "Ge 6.35 2.37 28.47", "Ge 5.31 6.08 28.70", "Ge 4.08 1.52 28.93", "Ge 3.12 5.31 29.26", "Ge 4.17 9.78 29.80", "Ge 1.77 9.23 29.98", "Ge 2.91 3.15 30.45", "Ge 0.41 3.20 30.58", "Ge 6.68 5.59 30.58", "Ge 1.82 6.85 30.58"]}, "run_times": ["search for the boundary's low forms, on Tersoff's potential for silicon (in LAMMPS) and the learned potential PET-MAD: 1,048 s on 16 vCPUs (Intel Xeon).", "search for the boundary's low forms, on Kumagai's potential for silicon (in LAMMPS) and the learned potential PET-MAD: 1,017 s on 16 vCPUs (Intel Xeon).", "r²SCAN relaxation of the bulk, in our DFT code (2 atoms): 6 s on 16 vCPUs (AMD EPYC).", "r²SCAN relaxation of one form of the boundary, with single points of it and of the perfect crystal, in our DFT code, 4 runs (96 to 192 atoms): 184 to 311 s each on 16 vCPUs (AMD EPYC, Intel Xeon).", "r²SCAN single points of the bicrystal and the perfect crystal, in our DFT code, 2 runs (96 to 100 atoms): 265 to 288 s each on 16 vCPUs (AMD EPYC, Intel Xeon).", "search for the weakest cut, on the learned potential PET-MAD (100 atoms): 56 s on 16 vCPUs (Intel Xeon).", "r²SCAN relaxation and single point of the cleaved cell, in our DFT code, 3 runs (46 to 100 atoms): 279 to 901 s each on 16 vCPUs (AMD EPYC, Intel Xeon).", "HSE06 relaxation of the bulk, in our DFT code (2 atoms): 26 s on 16 vCPUs (AMD EPYC).", "HSE06 single points of the bicrystal and the perfect crystal, in our DFT code (100 atoms): 44 s on one H100.", "HSE06 single point of the cleaved cell, in our DFT code (100 atoms): 33 s on one H100.", "PBEsol relaxation of the bulk, in our DFT code (2 atoms): 5 s on 16 vCPUs (AMD EPYC).", "PBEsol single points of the bicrystal and the perfect crystal, in our DFT code (100 atoms): 196 s on 16 vCPUs (Intel Xeon).", "PBEsol single point of the cleaved cell, in our DFT code (100 atoms): 422 s on 16 vCPUs (Intel Xeon).", "r²SCAN single points of the bicrystal and the perfect crystal, in our DFT code (192 atoms): 235 s on 32 vCPUs (AMD EPYC).", "search for the perfect crystal's weakest flat cut, on the learned potential PET-MAD (46 atoms): 25 s on 8 vCPUs (Intel Xeon)."]}